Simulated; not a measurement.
{"series": "Paramagnetic pairs with N on a site of O in monoclinic ZrO₂, at the charge -1", "what_changes": "its partner (a small v is a vacancy)", "about": "These values are gathered from the members' own records, and the series may have further members that aren't given here. A pair of members is compared in the methods that have both. The methods disagree on it if two put it in opposite orders, each by more than any stated margin, and it's otherwise too close to tell if one is within that margin. Signs are counted likewise. A percentage is null where the mean size is within the margin. Agreement between methods doesn't show that they're right.", "quantities": [{"quantity": "the principal hyperfine coupling of ¹⁷O, for the shell and along the axis where it's largest in HSE06, in MHz", "methods_and_checks": ["These are calculated by DFT in VASP, in HSE06, a dielectric-dependent PBE0, r²SCAN and PBEsol, all at HSE06's static structure, with no spin–orbit coupling. Even in the hybrids, a small isotropic part can be off by tens of per cent or more for that reason, as each record's tests on radicals show. Each cell has one k-point. For the same spin density a coupling goes as 1/S. Against measured couplings, HSE06's median error in size was 7% for nuclei other than transition-metal guests' own, which passed our check, and 39% for those, which missed it: d³ and d⁵ ions were too small, and the d⁷ and d⁸ ions of Co, Ni and Cu too large."], "members": [{"member": "Al_Zr, S = 1/2", "note": "on site 2 of O's 2 kinds (3 Zr at a mean 2.09 Å in the crystal); a small coupling of Zr is rough; never the lowest charge", "HSE06": -20.7, "DD-PBE0": -20.7, "r²SCAN": -24.1, "PBEsol": -22.4}, {"member": "Cl_O, S = 1/2", "note": "on site 1 of O's 2 kinds (4 Zr at a mean 2.21 Å in the crystal) and site 2 of O's 2 kinds (3 Zr at a mean 2.09 Å in the crystal); a small coupling of Zr is rough; the PAW file's error in its metal's a is large", "HSE06": -11.7, "DD-PBE0": -11.6, "r²SCAN": -15.4, "PBEsol": -9.16}, {"member": "F_O, S = 1/2", "note": "on site 1 of O's 2 kinds (4 Zr at a mean 2.21 Å in the crystal) and site 2 of O's 2 kinds (3 Zr at a mean 2.09 Å in the crystal); a small coupling of Zr is rough; the PAW file's error in its metal's a is large", "HSE06": -12.4, "DD-PBE0": -12.3, "r²SCAN": -15.9, "PBEsol": -9.08}, {"member": "F_i, S = 1/2", "note": "on site 2 of O's 2 kinds (3 Zr at a mean 2.09 Å in the crystal); a small coupling of Zr is rough; never the lowest charge", "HSE06": -53.9, "DD-PBE0": -53.8, "r²SCAN": -59.3, "PBEsol": -55.1}, {"member": "Ga_Zr, S = 1/2", "note": "on site 2 of O's 2 kinds (3 Zr at a mean 2.09 Å in the crystal); a small coupling of Zr is rough; never the lowest charge", "HSE06": -22.4, "DD-PBE0": -22.6, "r²SCAN": -26.2, "PBEsol": -24.6}, {"member": "H_i, S = 1/2", "note": "on site 2 of O's 2 kinds (3 Zr at a mean 2.09 Å in the crystal); a small coupling of Zr is rough; the PAW file's error in its metal's a is large; never the lowest charge", "HSE06": -9.2, "DD-PBE0": -9.18, "r²SCAN": -11.7, "PBEsol": -6.75}, {"member": "La_Zr, S = 1/2", "note": "on site 1 of O's 2 kinds (4 Zr at a mean 2.21 Å in the crystal); a small coupling of Zr is rough; never the lowest charge", "HSE06": -25.6, "DD-PBE0": -25.8, "r²SCAN": -29.0, "PBEsol": -27.5}, {"member": "N_O, S = 1/2", "note": "on site 1 of O's 2 kinds (4 Zr at a mean 2.21 Å in the crystal) and site 1 of O's 2 kinds (4 Zr at a mean 2.21 Å in the crystal); a small coupling of Zr is rough; never the lowest charge", "HSE06": -8.16, "DD-PBE0": -8.1, "r²SCAN": -9.5, "PBEsol": -7.99}, {"member": "Nb_Zr, S = 1/2", "note": "on site 1 of O's 2 kinds (4 Zr at a mean 2.21 Å in the crystal); a small coupling of Zr is rough; the PAW file's error in its metal's a is large", "HSE06": 8.12, "DD-PBE0": 7.92, "r²SCAN": 4.52, "PBEsol": 7.49}, {"member": "Sc_Zr, S = 1/2", "note": "on site 1 of O's 2 kinds (4 Zr at a mean 2.21 Å in the crystal); a small coupling of Zr is rough; never the lowest charge", "HSE06": -28.3, "DD-PBE0": -28.3, "r²SCAN": -31.4, "PBEsol": -29.7}, {"member": "Ta_Zr, S = 1/2", "note": "on site 1 of O's 2 kinds (4 Zr at a mean 2.21 Å in the crystal); a small coupling of Zr is rough; the PAW file's error in its metal's a is large", "HSE06": -8.08, "DD-PBE0": -8.0, "r²SCAN": -11.3, "PBEsol": -5.74}, {"member": "Y_Zr, S = 1/2", "note": "on site 1 of O's 2 kinds (4 Zr at a mean 2.21 Å in the crystal); a small coupling of Zr is rough; never the lowest charge", "HSE06": -22.9, "DD-PBE0": -23.1, "r²SCAN": -26.5, "PBEsol": -25.5}], "agreement": {"margin": 1.0, "all methods": {"on_each_member's_sign": {"agree": 12, "disagree": 0}, "on_each_pair's_order": {"agree": 61, "disagree": 2, "too_close_to_tell": 3}}, "DD-PBE0 against HSE06": {"on_each_member's_sign": {"agree": 12, "disagree": 0}, "on_each_pair's_order": {"agree": 63, "disagree": 0, "too_close_to_tell": 3}, "mean_difference": -0.0283, "mean_absolute_difference_as_percent_of_the_mean_size": 0.5, "mean_absolute_difference_in_changes_between_members_as_percent_of_their_mean_size": 0.9}, "r²SCAN against HSE06": {"on_each_member's_sign": {"agree": 12, "disagree": 0}, "on_each_pair's_order": {"agree": 62, "disagree": 0, "too_close_to_tell": 4}, "mean_difference": -3.38, "mean_absolute_difference_as_percent_of_the_mean_size": 17.5, "mean_absolute_difference_in_changes_between_members_as_percent_of_their_mean_size": 5.8}, "PBEsol against HSE06": {"on_each_member's_sign": {"agree": 12, "disagree": 0}, "on_each_pair's_order": {"agree": 62, "disagree": 1, "too_close_to_tell": 3}, "mean_difference": -0.0675, "mean_absolute_difference_as_percent_of_the_mean_size": 9.7, "mean_absolute_difference_in_changes_between_members_as_percent_of_their_mean_size": 14.9}}}, {"quantity": "the principal hyperfine coupling of ⁹¹Zr, for the shell and along the axis where it's largest in HSE06, in MHz", "methods_and_checks": ["These are calculated by DFT in VASP, in HSE06, a dielectric-dependent PBE0, r²SCAN and PBEsol, all at HSE06's static structure, with no spin–orbit coupling. Even in the hybrids, a small isotropic part can be off by tens of per cent or more for that reason, as each record's tests on radicals show. Each cell has one k-point. For the same spin density a coupling goes as 1/S. Against measured couplings, HSE06's median error in size was 7% for nuclei other than transition-metal guests' own, which passed our check, and 39% for those, which missed it: d³ and d⁵ ions were too small, and the d⁷ and d⁸ ions of Co, Ni and Cu too large."], "members": [{"member": "Al_Zr, S = 1/2", "note": "on site 2 of O's 2 kinds (3 Zr at a mean 2.09 Å in the crystal); a small coupling of Zr is rough; never the lowest charge", "HSE06": 17.9, "DD-PBE0": 17.9, "r²SCAN": 19.0, "PBEsol": 16.0}, {"member": "Cl_O, S = 1/2", "note": "on site 1 of O's 2 kinds (4 Zr at a mean 2.21 Å in the crystal) and site 2 of O's 2 kinds (3 Zr at a mean 2.09 Å in the crystal); a small coupling of Zr is rough; the PAW file's error in its metal's a is large", "HSE06": 82.2, "DD-PBE0": 84.2, "r²SCAN": 64.1, "PBEsol": 52.0}, {"member": "F_O, S = 1/2", "note": "on site 1 of O's 2 kinds (4 Zr at a mean 2.21 Å in the crystal) and site 2 of O's 2 kinds (3 Zr at a mean 2.09 Å in the crystal); a small coupling of Zr is rough; the PAW file's error in its metal's a is large", "HSE06": 68.9, "DD-PBE0": 70.9, "r²SCAN": 56.7, "PBEsol": 43.9}, {"member": "F_i, S = 1/2", "note": "on site 2 of O's 2 kinds (3 Zr at a mean 2.09 Å in the crystal); a small coupling of Zr is rough; never the lowest charge", "HSE06": -11.8, "DD-PBE0": -12.1, "r²SCAN": -10.1, "PBEsol": -12.2}, {"member": "Ga_Zr, S = 1/2", "note": "on site 2 of O's 2 kinds (3 Zr at a mean 2.09 Å in the crystal); a small coupling of Zr is rough; never the lowest charge", "HSE06": 17.1, "DD-PBE0": 16.5, "r²SCAN": 18.3, "PBEsol": 14.8}, {"member": "H_i, S = 1/2", "note": "on site 2 of O's 2 kinds (3 Zr at a mean 2.09 Å in the crystal); a small coupling of Zr is rough; the PAW file's error in its metal's a is large; never the lowest charge", "HSE06": 69.0, "DD-PBE0": 71.0, "r²SCAN": 52.7, "PBEsol": 42.2}, {"member": "La_Zr, S = 1/2", "note": "on site 1 of O's 2 kinds (4 Zr at a mean 2.21 Å in the crystal); a small coupling of Zr is rough; never the lowest charge", "HSE06": 12.7, "DD-PBE0": 12.7, "r²SCAN": 14.1, "PBEsol": 11.3}, {"member": "N_O, S = 1/2", "note": "on site 1 of O's 2 kinds (4 Zr at a mean 2.21 Å in the crystal) and site 1 of O's 2 kinds (4 Zr at a mean 2.21 Å in the crystal); a small coupling of Zr is rough; never the lowest charge", "HSE06": -19.3, "DD-PBE0": -19.1, "r²SCAN": -17.3, "PBEsol": -16.8}, {"member": "Nb_Zr, S = 1/2", "note": "on site 1 of O's 2 kinds (4 Zr at a mean 2.21 Å in the crystal); a small coupling of Zr is rough; the PAW file's error in its metal's a is large", "HSE06": -10.2, "DD-PBE0": -9.93, "r²SCAN": -8.36, "PBEsol": -12.6}, {"member": "Sc_Zr, S = 1/2", "note": "on site 1 of O's 2 kinds (4 Zr at a mean 2.21 Å in the crystal); a small coupling of Zr is rough; never the lowest charge", "HSE06": 12.1, "DD-PBE0": 11.5, "r²SCAN": 13.1, "PBEsol": 9.71}, {"member": "Ta_Zr, S = 1/2", "note": "on site 1 of O's 2 kinds (4 Zr at a mean 2.21 Å in the crystal); a small coupling of Zr is rough; the PAW file's error in its metal's a is large", "HSE06": 18.2, "DD-PBE0": 18.2, "PBEsol": 19.3}, {"member": "Y_Zr, S = 1/2", "note": "on site 1 of O's 2 kinds (4 Zr at a mean 2.21 Å in the crystal); a small coupling of Zr is rough; never the lowest charge", "HSE06": 12.0, "DD-PBE0": 11.4, "r²SCAN": 13.1, "PBEsol": 9.95}]}]}